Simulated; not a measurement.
{"formula": "BaAu3Ga", "space_group": "I4mm", "property": "Bader charges", "method": {"name": "r²SCAN, with Bader's analysis of the density", "program": "our DFT code", "known_error": "In our tests on over 100 crystals, our DFT code's and VASP's mean charges of an element differed by 0.01 e in the median, and by about 0.3 e at most, in perchlorates, where our DFT code's match a calculation with all the electrons."}, "notes": ["A Bader charge is not an oxidation state: in a salt it's usually smaller, and in an alloy it also counts how the atoms share the space.", "Our own script averages the atoms' charges, and gives any maximum of the density on a bond between two like atoms of a non-metal or metalloid to those atoms.", "Electrons between the atoms, as in an electride, count as an atom's unless the density has a maximum there.", "The values leave out spin–orbit coupling."], "values": {"mean_charges_e": {"Ba": 1.39, "Au": -0.63, "Ga": 0.51}, "mean_basin_volumes_Å3": {"Ba": 25.3, "Au": 25.8, "Ga": 15.2}}, "structure": {"cell": {"a": 4.835, "c": 10.076}, "sites": [["Ba", "2a", 0, 0, 0], ["Au", "2a", 0, 0, 0.3968], ["Au", "4b", 0, 0.5, 0.2412], ["Ga", "2a", 0, 0, 0.6467]], "relaxed_in": "r²SCAN", "starting_structure": "a guess, made by putting other elements into another crystal's structure, and relaxing or resizing it with learned potentials"}, "ground_state": {"method": "r²SCAN", "program": "our DFT code", "energy_above_hull_meV_per_atom": 18, "magnetic_order": "none"}, "notes_on_the_results": {"notes": ["The remaining notes are on the crystal's structure and ground state.", "The crystal lies 18 meV per atom above another structure of this formula, one from our own calculations in space group P4/nmm."]}, "run_times": {"this_property": ["Our DFT code, r²SCAN single point with Bader charges (5 atoms, 800 k-points): 23 s on 4 vCPUs (AMD EPYC)."]}}